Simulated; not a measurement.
{"material": "Fm-3m Co₂MnAl(100) on Pmc2₁ InGaN₂(100) [wurtzite (11-20)]", "family": "metals on semiconductors and insulators", "design": {"substrate": "InGaN2", "film": "Co2MnAl", "fit": 1}, "method": "One abrupt interface between two stoichiometric slabs in vacuum, at 0 K, with the film strained to the substrate. Indices are on the axes of each space group's standard setting. Each crystal was relaxed beforehand in r²SCAN+rVV10 in VASP. The learned potential PET-MAD ranked its faces and endings, and with D3 chose the arrangement, and but for magnetic metals and some other magnets set the film's thinning and inner displacements and each slab's far face, which DFT holds as they are. r²SCAN+rVV10 in our DFT code (PAW, 480 eV, dipole correction) relaxed up to 6 Å on each side of the interface, and the same atoms of each slab alone, for up to three pairs of endings. The values are those of the pair with the highest work of separation less the cost of its two cuts, which is the potential's less what the bare slabs gain in DFT. Band edges are those of the unstrained bulk crystals in HSE06, plus any spin–orbit shift from r²SCAN in VASP, lined up by the atoms' potentials in each slab's middle, and followed to the interface along any field there.", "check_against_measurements": {"summary": "The barriers were compared with published measurements on 249 pairs, whatever face was measured and with a pair's two barriers related by its measured gap, and were 0.45 eV off for electrons and 0.53 for holes (root mean square), with the largest misses on wide gaps. Their differences between two substrates under one metal beat predicting none, though for electrons only narrowly without the gaps of over 5 eV, but those between two metals on one substrate didn't: they were 0.44 eV off against 0.38, though 70% of those measured at 0.2 eV or more had the right sign. The works were compared with those of 62 pairs, mostly from liquid drops on ceramics or glass and then raised by 28% (the median by which the solid metals' calculated surface energies exceed their liquids' measured surface tensions), and were 0.76 J/m² too high on average, most of all on nitrides, SiC and diamond, and their differences were worse than predicting none (1.04 against 0.54 J/m²). The dipole is unchecked. Where two metals' barriers were calculated to differ by 0.65 eV or more, the measured difference was typically a third of that, so a ranking of metals is the calculation's, and may not hold in real contacts. The 25 electron barriers that were calculated at 0.6 eV or less, with 1.5 eV or more for holes, were 0.5 eV too low on average. About a fifth of the library was added after this comparison: most of its magnets, ordered alloys and semimetals, every crystal of over 24 atoms, and those with Pr, Nd or a noble gas. Eleven electron barriers with those metals, seven of them Cr's, were then 0.77 eV off, or 0.43 without Cr on BN, which was 2.2 eV too low. Three more were stopped unfinished.", "properties": {"electron barrier": {"bar": "missed, with an error in a change of substrate of 0.63 eV, against a bar of 0.40 and 1.31 for predicting no change", "least_change_taken_as_resolved": "0.65 eV"}, "hole barrier": {"bar": "missed, with an error in a change of substrate of 0.80 eV, against a bar of 0.40 and 1.71 for predicting no change", "least_change_taken_as_resolved": "0.8 eV"}}, "failed": {"a barrier's change between two metals on one substrate": "an error of 0.44 eV, against a bar of 0.40 and 0.38 for predicting no change", "work of separation": "an error in a change of 1.04 J/m², against a bar of 0.45 and 0.54 for predicting no change"}}, "known_limit": "Against measurements of liquid metals on crystals with a gap, this method's works of separation did worse than predicting no change. They are those of ideal, clean faces, and can be many times the measured ones, above all on diamond, SiC and nitrides.", "warnings": ["r²SCAN often makes a magnetic metal's moments too large, as it may Co₂MnAl's.", "Under this face, InGaN₂'s ordered cell has planes with unlike shares of In and Ga, where a random alloy's are alike. So its bare levels and the values belong to this ordering and ending, and needn't be the alloy's.", "InGaN₂ is a small ordered cell, which stands for a crystal whose mixed atoms are usually disordered. Its gap and band edges may differ from a random one's by a few tenths of an eV.", "Nothing tests how far the two crystals would react in time, or whether this interface could be grown. Other faces, endings or oxygen contents can give very different values."], "caution": "Some of these results are doubtful; see the notes after them.", "substrate": {"formula": "InGaN2", "space_group": "Pmc2_1", "lattice_lengths_A": [3.341, 5.848, 5.45], "face": "(100)", "cells_in_the_ending": 1, "outer_planes_before_relaxing": "Ga₂N₂, In₂N₂ at 1.7 Å", "on_the_relaxed_bare_face": "each element's outermost atom lies at a depth of 0.0 Å for N, 0.3 Å for Ga and 1.6 Å for In", "hse06_gap_eV": 1.59, "r2scan_rvv10_gap_without_spin_orbit_coupling_eV": 0.82, "spin_orbit_coupling_included": true, "bare_ionisation_energy_eV": 6.71, "bare_electron_affinity_eV": 5.12}, "film": {"formula": "Co2MnAl", "space_group": "Fm-3m", "lattice_lengths_A": [5.646, 5.646, 5.646], "face": "(100)", "cells_in_the_ending": 1, "outer_planes_before_relaxing": "Co₂, MnAl at 1.4 Å, Co₂ at 2.8 Å", "on_the_relaxed_bare_face": "each element's outermost atom lies at a depth of 0.0 Å for Co, 1.6 Å for Mn and 1.6 Å for Al", "note": "The lattice lengths are the unstrained crystal's, and the bare levels the strained film's.", "bare_work_function_eV": 4.34}, "fit": "2 cells of Co₂MnAl(100) on 1 of InGaN₂(100), with [010] along [001], in 31.9 Å² and 96 atoms; the film is strained by +3.6% and −3.5% in the plane and −0.1% along its normal", "values": {"electron_barrier_eV": -0.11, "hole_barrier_eV": 1.7, "work_of_separation_J_per_m2": 2.44, "shortest_distance_across_A": 1.91, "interface_dipole_eV": -0.67}, "standard_errors": {"electron_barrier_eV": 0.2, "hole_barrier_eV": 0.2, "interface_dipole_eV": 0.2}, "definitions": {"electron_barrier_eV": "The substrate's conduction edge less the Fermi level.", "hole_barrier_eV": "The Fermi level less the substrate's valence edge.", "work_of_separation_J_per_m2": "The energy to part the interface into two relaxed slabs, with the film still strained.", "shortest_distance_across_A": "The shortest distance between an atom of the substrate and one of the film.", "interface_dipole_eV": "How far joining raises the film's levels against the substrate's, from where a common vacuum level puts them.", "standard_errors": "Rough allowances for tied endings, a field in a slab, charge in r²SCAN's bands or a semimetal's gap on the k-mesh. They aren't statistical, and leave out the method's own error."}, "search": ["the learned potential PET-MAD, with D3's dispersion, relaxed 32 placings of 4 pairs of endings, and has a work of separation of 2.34 J/m² for this one", "InGaN₂ ends, before relaxing and in one cell of its face, in Ga₂N₂, In₂N₂ at 1.7 Å", "Co₂MnAl ends, before relaxing and in one cell of its face, in Co₂, MnAl at 1.4 Å, Co₂ at 2.8 Å", "InGaN₂'s indices are on its ordered cell's axes, and its (100) is the (11-20) face of its parent wurtzite", "the potential has no spin, and was given Ni in place of Co and Cr in place of Mn", "in the search, magnetic Co₂MnAl kept its bulk's structure throughout"], "other_endings": ["in the same DFT with InGaN₂ ending in In₂N₂, Ga₂N₂ at 1.7 Å and Co₂MnAl ending in MnAl, Co₂ at 1.4 Å, MnAl at 2.8 Å, which ranks 0.66 J/m² behind: electron barrier 0.15 eV, hole barrier 1.44 eV, dipole −0.29 eV and work of separation 1.88 J/m², with a bare ionisation energy of 5.53 eV for InGaN₂, a bare work function of 3.79 eV for Co₂MnAl and Mn–N nearest across (its joined cell's furthest atom, of Mn, moved 0.33 Å; less sure, for charge in r²SCAN's own bands)", "in the same DFT with Co₂MnAl ending in MnAl, Co₂ at 1.4 Å, MnAl at 2.8 Å, which ranks 0.76 J/m² behind: electron barrier −0.05 eV, hole barrier 1.64 eV, dipole −1.28 eV and work of separation 1.78 J/m², with a bare work function of 3.79 eV for Co₂MnAl and Mn–N nearest across (its joined cell's furthest atom, of Mn, moved 0.20 Å; less sure, for charge in r²SCAN's own bands and a negative barrier)"], "bonding": "shortest distance across 1.91 Å (Co–N, the film's atom first); contacts within 1.17 times their covalent radii and 0.7 Å of both atoms' shortest: Co–N 6.3 per nm² at 1.91–1.93 Å, Co–Ga 12.6 per nm² at 2.42–2.55 Å", "magnetism": ["bulk Co₂MnAl is ferromagnetic, with 0.8 µB on Co and 2.9 µB on Mn and 4.1 µB for each formula unit, which came lowest from 10 collinear starts in VASP's r²SCAN before it was relaxed, by 54 meV for each magnetic atom; longer and non-collinear orders weren't tried, and the real crystal's may differ", "in our DFT code's spheres, which differ from VASP's, its magnetic atoms nearest the interface have 1.6 to 1.7 µB on Co, against 1.9 µB on Co at the bare face; inside the slab they have 2.8 µB on Mn and 0.9 µB on Co", "with spins started as in the bulk, the joined cell has 49.8 µB, and its parts 49.9"], "moments_of_the_structures_atoms_bohr_magnetons": [0.0, 0.0, 0.0, 0.0, 0.0, 0.0, 0.0, 0.0, 0.0, 0.0, 0.0, 0.0, 0.0, 0.0, 0.0, 0.0, 0.0, 0.0, 0.0, 0.0, 0.0, 0.0, 0.0, 0.0, 0.0, 0.0, 0.0, 0.0, 0.0, 0.0, 0.0, 0.0, 0.0, 0.0, 0.0, 0.0, -0.0, -0.0, 0.0, 0.0, 0.0, 0.0, -0.0, -0.0, -0.0, -0.0, 0.0, 0.0, 0.0, 0.0, -0.01, -0.01, -0.01, -0.01, 0.03, 0.06, 3.65, -0.08, 1.11, 1.11, 2.84, -0.1, 0.89, 0.88, 2.83, -0.1, 0.89, 0.87, 2.88, -0.1, 1.05, 1.04, 3.26, -0.1, 1.6, 1.62, 3.65, -0.08, 1.11, 1.11, 2.84, -0.1, 0.89, 0.88, 2.83, -0.1, 0.9, 0.88, 2.81, -0.1, 1.01, 1.01, 2.97, -0.11, 1.73, 1.74], "structure": {"cell_A": [[5.45, 0.0, 0.0], [0.0, 5.848, 0.0], [0.0, 0.0, 50.4]], "symbols": "In In N N Ga Ga N N In In N N Ga Ga N N In In N N Ga Ga N N In In N N Ga Ga N N In In N N Ga Ga N N In In N N Ga Ga N N In In N N Ga Ga N N Mn Al Co Co Mn Al Co Co Mn Al Co Co Mn Al Co Co Mn Al Co Co Mn Al Co Co Mn Al Co Co Mn Al Co Co Mn Al Co Co Mn Al Co Co", "substrate_atoms": 56, "positions_from_the_learned_potential_A": [[0.11, 4.96, 7.21], [2.84, 0.89, 7.21], [2.16, 4.76, 7.11], [4.89, 1.09, 7.11], [2.73, 3.87, 8.72], [0.0, 1.98, 8.72], [4.67, 3.75, 8.71], [1.95, 2.1, 8.72], [0.0, 4.83, 10.42], [2.73, 1.01, 10.42], [2.18, 4.77, 10.42], [4.9, 1.08, 10.42], [2.73, 3.86, 12.08], [0.01, 1.99, 12.08], [4.68, 3.76, 12.08], [1.95, 2.09, 12.08], [0.0, 4.84, 13.75], [2.73, 1.01, 13.75], [2.17, 4.77, 13.75], [4.9, 1.08, 13.75], [2.73, 3.86, 15.42], [0.01, 1.99, 15.42], [4.68, 3.76, 15.42], [1.95, 2.09, 15.42], [0.0, 4.84, 17.09], [2.73, 1.01, 17.09], [2.17, 4.77, 17.09], [4.9, 1.08, 17.09], [2.73, 3.86, 18.76], [0.01, 1.99, 18.76], [4.68, 3.76, 18.76], [1.95, 2.09, 18.76], [0.0, 4.84, 20.44], [2.73, 1.01, 20.44], [2.17, 4.77, 20.44], [4.9, 1.08, 20.44], [2.73, 3.86, 22.11], [0.01, 1.99, 22.11], [4.68, 3.76, 22.11], [1.95, 2.09, 22.11], [0.0, 4.84, 23.78], [2.73, 1.01, 23.78], [2.17, 4.77, 23.78], [4.9, 1.08, 23.78], [2.73, 3.85, 25.41], [0.01, 2.0, 25.4], [4.68, 3.78, 25.48], [1.95, 2.07, 25.47], [5.44, 4.87, 27.17], [2.71, 0.98, 27.15], [2.14, 4.76, 27.06], [4.87, 1.08, 27.06], [2.69, 3.81, 28.65], [5.42, 2.06, 28.62], [4.61, 3.79, 28.83], [1.89, 2.06, 28.8], [0.1, 3.0, 43.29], [0.1, 0.08, 43.29], [4.19, 4.46, 41.88], [1.47, 4.46, 41.88], [0.1, 0.08, 40.47], [0.1, 3.0, 40.47], [1.47, 4.46, 39.06], [4.19, 4.46, 39.06], [0.1, 3.0, 37.65], [0.1, 0.08, 37.65], [4.19, 4.46, 36.24], [1.47, 4.46, 36.24], [0.1, 0.08, 34.83], [0.1, 3.0, 34.83], [1.47, 4.46, 33.42], [4.19, 4.46, 33.42], [0.1, 3.0, 32.01], [0.1, 0.08, 32.01], [4.19, 4.46, 30.6], [1.47, 4.46, 30.6], [2.83, 0.08, 43.29], [2.83, 3.0, 43.29], [1.47, 1.54, 41.88], [4.19, 1.54, 41.88], [2.83, 3.0, 40.47], [2.83, 0.08, 40.47], [4.19, 1.54, 39.06], [1.47, 1.54, 39.06], [2.83, 0.08, 37.65], [2.83, 3.0, 37.65], [1.47, 1.54, 36.24], [4.19, 1.54, 36.24], [2.83, 3.0, 34.83], [2.83, 0.08, 34.83], [4.19, 1.54, 33.42], [1.47, 1.54, 33.42], [2.83, 0.08, 32.01], [2.83, 3.0, 32.01], [1.47, 1.54, 30.6], [4.19, 1.54, 30.6]], "relaxed_positions_A": [[0.11, 4.96, 7.21], [2.84, 0.89, 7.21], [2.16, 4.76, 7.11], [4.89, 1.09, 7.11], [2.73, 3.87, 8.72], [0.0, 1.98, 8.72], [4.67, 3.75, 8.71], [1.95, 2.1, 8.72], [0.0, 4.83, 10.42], [2.73, 1.01, 10.42], [2.18, 4.77, 10.42], [4.9, 1.08, 10.42], [2.73, 3.86, 12.08], [0.01, 1.99, 12.08], [4.68, 3.76, 12.08], [1.95, 2.09, 12.08], [0.0, 4.84, 13.75], [2.73, 1.01, 13.75], [2.17, 4.77, 13.75], [4.9, 1.08, 13.75], [2.73, 3.86, 15.42], [0.01, 1.99, 15.42], [4.68, 3.76, 15.42], [1.95, 2.09, 15.42], [0.0, 4.84, 17.09], [2.73, 1.01, 17.09], [2.17, 4.77, 17.09], [4.9, 1.08, 17.09], [2.73, 3.86, 18.76], [0.01, 1.99, 18.76], [4.68, 3.76, 18.76], [1.95, 2.09, 18.76], [0.0, 4.84, 20.44], [2.73, 1.01, 20.44], [2.17, 4.77, 20.44], [4.9, 1.08, 20.44], [2.73, 3.86, 22.11], [0.01, 1.99, 22.11], [4.68, 3.76, 22.11], [1.95, 2.09, 22.11], [0.0, 4.84, 23.78], [2.73, 1.01, 23.78], [2.17, 4.77, 23.78], [4.9, 1.08, 23.78], [2.74, 3.85, 25.42], [0.01, 2.0, 25.42], [4.68, 3.77, 25.46], [1.96, 2.07, 25.47], [5.45, 4.86, 27.15], [2.72, 0.99, 27.17], [2.15, 4.77, 27.05], [4.87, 1.08, 27.05], [2.7, 3.83, 28.66], [5.4, 1.98, 28.7], [4.64, 3.76, 28.78], [1.9, 2.06, 28.84], [0.11, 2.76, 43.39], [0.11, -0.17, 43.39], [4.2, 4.22, 41.98], [1.48, 4.22, 41.98], [0.11, -0.17, 40.57], [0.11, 2.76, 40.57], [1.48, 4.22, 39.16], [4.2, 4.22, 39.16], [0.11, 2.76, 37.75], [0.11, -0.17, 37.75], [4.2, 4.22, 36.34], [1.48, 4.22, 36.34], [0.12, -0.16, 34.93], [0.11, 2.75, 34.93], [1.47, 4.19, 33.51], [4.21, 4.21, 33.51], [0.11, 2.76, 32.05], [0.13, -0.14, 32.19], [4.32, 4.45, 30.53], [1.41, 4.37, 30.64], [2.84, -0.17, 43.39], [2.84, 2.76, 43.39], [1.48, 1.3, 41.98], [4.2, 1.3, 41.98], [2.84, 2.76, 40.57], [2.84, -0.17, 40.57], [4.2, 1.3, 39.16], [1.48, 1.3, 39.16], [2.84, -0.17, 37.75], [2.84, 2.76, 37.75], [1.48, 1.3, 36.34], [4.2, 1.3, 36.34], [2.84, 2.76, 34.93], [2.84, -0.17, 34.92], [4.18, 1.31, 33.5], [1.49, 1.32, 33.51], [2.81, -0.19, 32.12], [2.84, 2.79, 32.07], [1.49, 1.22, 30.53], [4.22, 1.09, 30.64]], "largest_force_eV_per_A": 0.066}, "notes_on_the_results": {"warnings": ["The Fermi level has reached r²SCAN's own conduction band, whose carriers hold it back, so the barriers are less sure. The edges are read just behind the relaxed atoms.", "A negative barrier's size isn't reliable, since the edges were corrected after the charge had settled, and the k-mesh misses the band's extremum. It means that there is little or no barrier, and that the other is about the gap."]}, "run_times": ["structure search with the learned potential PET-MAD and D3 (96 atoms): 164 s on 16 vCPUs (Intel Xeon).", "r²SCAN+rVV10 potentials and edges of a bulk crystal in our DFT code (8 atoms): 4 s on 16 vCPUs (AMD EPYC).", "HSE06 band edges of a bulk crystal in our DFT code (8 atoms): 22 s on 16 vCPUs (AMD EPYC).", "r²SCAN+rVV10 relaxation of a slab in our DFT code, 8 runs (40 to 96 atoms): 69 to 3,849 s each on 16 vCPUs (Intel Xeon).", "r²SCAN+rVV10 single point of a slab in our DFT code, 3 runs (96 atoms): 298 to 995 s each on 60 vCPUs (AMD EPYC, Intel Xeon).", "r²SCAN+rVV10 single point of a slab in our DFT code, 4 runs (40 to 56 atoms): 57 to 247 s each on 16 vCPUs (AMD EPYC, Intel Xeon)."]}